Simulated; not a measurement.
{"reaction": "WH3F3 + BH3 → WH4F2 + BH2F", "what": "Exchange of ligands in the gas: F on W changes places with H on the B of BH3.", "about": "One reaction of two uncharged molecules in the gas. The first is a precursor for atomic layer or chemical vapour deposition, a fragment of one or the product of its earlier exchanges, and the other a co-reactant, etchant, by-product or radical that it may meet. Such reactions run where doses overlap, and are only analogues of those on a surface. The reaction was listed by rule, so the same pair may react faster in another way, and its molecules may never have been made. Each is taken as a monomer, though some, such as BH3 and many of Al's, dimerise. Formulas show which atoms are joined, and no multiple bonds.", "method": {"program": "PySCF 2.15.1, in Gaussian basis sets with density fitting. Elements beyond Kr have scalar-relativistic core potentials, and lighter ones no relativity.", "search": "The learned potential OrbMol-v2 searched each molecule's shapes, conformers and spins. It sought the path from random guesses with the bonds half made, and by drawing the free molecules together, and followed each saddle down on both sides. Isomers of one complex are taken to interconvert freely.", "structures": "The lowest few forms of each molecule and the lowest path's saddles were relaxed in ωB97X-D3(BJ), in def2-TZVP with def2-SVP on C and H. So were that path's intermediates, and the reactants' complex and the deepest one where the potential binds them by over 34 kJ/mol, in one whole spin. That functional also gave the harmonic vibrations (by finite differences), the dipoles, the Mayer bond orders and the Hirshfeld charges, whose free atoms are spherical, spin-restricted Hartree–Fock ones.", "energies": "Single points on those structures in def2-TZVPD, with no counterpoise correction. ωB97M-V is the main method, and each molecule has the spin that is lowest in it. Open shells are unrestricted, and so is a singlet saddle, pair's complex or molecule with a partly filled d shell, where ωB97X-D3(BJ) finds that lower. Those states were tested for stability only in that functional, from which the others start. The d⁰ molecules of Cr, Ru and Os were tested too, unless a doubt says otherwise, but are taken as open shells only where all four functionals prefer that by 8 kJ/mol or more, since exact exchange favours it. Other singlet molecules are restricted and untested. r²SCAN has no exact exchange, and usually puts barriers too low. Spin–orbit coupling is left out, but for the levels of free O, OH and halogen atoms, which are from separate first-order PBE0 runs in our DFT code.", "CCSD(T)": "On restricted Hartree–Fock orbitals with a frozen core, in def2-TZVPP, plus MP2's change on going to def2-QZVPP. It isn't extrapolated to a complete basis. Transition metals' outer s and p shells, and the d shells of Ga to Br and In to I, are correlated in these valence bases with no counterpoise correction, which overbinds their saddles and complexes (by up to 26 kJ/mol, or 39%, in a few tests in MP2).", "thermal_terms": "Ideal gases at 1 bar, of rigid rotors with unscaled harmonic vibrations, each in one conformer. The entropy of modes under about 100 cm⁻¹ is damped by Grimme's formula. All the methods share these terms.", "rates": "Transition-state theory from the free reactants over each saddle, with Eckart's tunnelling. That is in series with their meeting, as hard spheres 5 Å across, and with the products' parting, by detailed balance with such a meeting (or for a single product, with its falling apart at kT/h). They're forward rates, in the limit of high pressure, with any complex in a steady state. An error of 10 kJ/mol changes one eightfold at 300 °C. The shared entropies' error can be tenfold too, and isn't in the spread."}, "known_errors": ["Against measurements on small molecules, ωB97M-V missed three of our five marks. Its reaction enthalpies are off by 7 kJ/mol on average (8%) in 27 cases with no transition metal, which passed, and by 20 (24%) in 14 with one, which missed. Its 16 rates of abstraction are off threefold on average, which passed. Its 12 other rates are off twentyfold, and their changes between like cases by 106%, which missed. The worst are its only two of transition metals: Ti(NMe2)4 with NH3 is ten million times too slow, for no known reason, and Fe(CO)4 with H2, which changes spin, 20,000 times too fast. Its 20 activation energies are off by 7 kJ/mol (42%), which missed. In that order CCSD(T), which lacks that Ti case, is off by 6%, 16%, elevenfold, eightfold and 21%. Four more cases have no calculated rate. Nearly all the rates are of silanes and germanes, and none is of Mo, W, Ru, Rh or Ir, nor of an exchange between centres, a silylation, an addition to an oxo or a transfer of O.", "In 47 random cases with a rate, most of them small, a separate search from other random starts gave one over ten times higher in 1 (2%), by 300,000 times, and over ten times lower in 2.", "DFT refines only the potential's lowest saddle for a stage, unless that fails. "], "molecules": {"WH3F3": {"spin": "singlet", "reacting_bonds": ["W–F 1.82 Å, order 1.13"], "charges_e": ["W +0.69"], "dipole_D": 1.42, "symmetry_number": 1}, "BH3": {"spin": "singlet", "reacting_bonds": ["B–H 1.20 Å, order 0.98"], "charges_e": ["B +0.18"], "dipole_D": 0.0, "symmetry_number": 6}, "WH4F2": {"search": "This form is from a further search, which made its ligands change places. It's 38 kJ/mol under the first search's in ωB97M-V, from which the path was sought.", "spin": "singlet", "reacting_bonds": ["W–H 1.68 Å, order 0.91"], "charges_e": ["W +0.62"], "dipole_D": 0.8, "symmetry_number": 1}, "BH2F": {"spin": "singlet", "reacting_bonds": ["B–F 1.32 Å, order 1.21"], "charges_e": ["B +0.26"], "dipole_D": 0.79, "symmetry_number": 2}}, "reaction_enthalpy_at_298_K_kJ_mol": {"ωB97M-V": -26.3, "PW6B95-D3(BJ)": -33.3, "PBE0-D3(BJ)": -34.7, "r²SCAN-D4": -21.0, "CCSD(T)": -26.6, "range": "13.7 kJ/mol, 48% of their mean size", "signs": "agree"}, "of_which_zero_point_kJ_mol": 8.5, "reaction_entropy_at_298_K_J_mol_K": 6.3, "ωB97M-V_reaction_free_energy_at_1_bar_kJ_mol": {"100 °C": -28.7, "200 °C": -29.2, "300 °C": -29.6, "400 °C": -29.8}, "paths": [{"whole_spin": "singlet", "tries": 64, "path": "The lowest found. A lower one may exist.", "stages": [{"no_barrier": "On the potential the free reactants can fall together into an intermediate with both the old and the new bonds with no barrier. ωB97X-D3(BJ) single points at 20 places on that approach, from +3 to -116 kJ/mol over those molecules in their lowest spins, show none over 4 kJ/mol, though one between two of them wouldn't show, and that functional and basis tend to bind more than ωB97M-V does."}, {"no_barrier": "On the potential the free products can fall together into an intermediate with both the old and the new bonds with no barrier. ωB97X-D3(BJ) single points at 18 places on that approach, from +46 to -49 kJ/mol over those molecules in their lowest spins, show none over 4 kJ/mol, though one between two of them wouldn't show, and that functional and basis tend to bind more than ωB97M-V does."}], "lowest_complexes_found": [{"what": "the products' complex", "enthalpy_over_the_free_reactants_at_298_K_kJ_mol": {"ωB97M-V": -106.7, "PW6B95-D3(BJ)": -112.5, "PBE0-D3(BJ)": -119.7, "r²SCAN-D4": -114.6, "range": "13.0 kJ/mol, 11% of their mean size", "signs": "agree"}, "entropy_at_298_K_J_mol_K": -155.1, "parting": ["W–F 3.37 Å, order 0.02", "B–H 1.35 Å, order 0.56"], "forming": ["W–H 1.93 Å, order 0.32", "B–F 1.35 Å, order 1.12"], "other_bonds_between_the_two": ["W–B 2.46 Å, order 0.33", "W–H 1.93 Å, order 0.32"], "charge_on_the_first_reactants_atoms_e": 0.04}, {"what": "an intermediate with both the old and the new bonds", "enthalpy_over_the_free_reactants_at_298_K_kJ_mol": {"ωB97M-V": -105.2, "PW6B95-D3(BJ)": -108.4, "PBE0-D3(BJ)": -109.3, "r²SCAN-D4": -110.1, "range": "4.9 kJ/mol, 5% of their mean size", "signs": "agree"}, "entropy_at_298_K_J_mol_K": -158.5, "parting": ["W–F 2.12 Å, order 0.35", "B–H 1.32 Å, order 0.61"], "forming": ["W–H 1.95 Å, order 0.30", "B–F 1.53 Å, order 0.64"], "other_bonds_between_the_two": ["W–B 2.58 Å, order 0.19"], "charge_on_the_first_reactants_atoms_e": 0.15}, {"what": "the reactants' complex", "enthalpy_over_the_free_reactants_at_298_K_kJ_mol": {"ωB97M-V": -91.8, "PW6B95-D3(BJ)": -104.7, "PBE0-D3(BJ)": -111.7, "r²SCAN-D4": -119.0, "range": "27.2 kJ/mol, 25% of their mean size", "signs": "agree"}, "entropy_at_298_K_J_mol_K": -148.7, "parting": ["W–F 1.82 Å, order 1.17", "B–H 1.28 Å, order 0.66"], "forming": ["W–H 2.03 Å, order 0.23", "B–F 2.88 Å, order 0.00"], "other_bonds_between_the_two": ["W–B 2.40 Å, order 0.43", "H–B 1.37 Å, order 0.41"], "charge_on_the_first_reactants_atoms_e": 0.17}]}], "rates": {"no_saddle": "The methods enter only by the reaction's free energy, so their agreement says nothing of the rate's error.", "°C": [100, 200, 300, 400], "log10_rate_constant_cm3_per_molecule_and_s": {"hard spheres": [-9.2, -9.2, -9.1, -9.1]}, "ωB97M-V_log10_chance_per_collision": [0.0, 0.0, 0.0, 0.0], "ωB97M-V_limited_at_300_°C_by": "the reactants' meeting, so this is only a ceiling, and the need to line up can make the real rate far lower"}, "run_times": ["search over shapes, conformers and spins, with the learned potential OrbMol-v2, 4 runs (4 to 7 atoms): 12 to 18 s each on 4 vCPUs (AMD EPYC).", "ωB97X-D3(BJ) relaxations and vibrations, and single points in four functionals, in PySCF, 4 runs (7 atoms): 99 to 187 s each on 8 vCPUs (AMD EPYC).", "search for forms with the ligands in other places, with the learned potential OrbMol-v2, 3 runs (7 atoms): 16 to 34 s each on 4 vCPUs (AMD EPYC, Intel Xeon).", "ωB97X-D3(BJ) relaxations and vibrations, and single points in four functionals, in PySCF, 3 runs (4 to 7 atoms): 14 to 269 s each on 4 vCPUs (AMD EPYC, Intel Xeon).", "search for a reaction's path, with the learned potential OrbMol-v2 (11 atoms): 219 s on 16 vCPUs (AMD EPYC).", "ωB97X-D3(BJ) single points along a path, in PySCF, 2 runs (11 atoms): 132 to 139 s each on 8 vCPUs (AMD EPYC).", "ωB97X-D3(BJ) relaxation of a complex, its vibrations, and single points in four functionals, in PySCF, 3 runs (11 atoms): 281 to 292 s each on 8 vCPUs (AMD EPYC).", "CCSD(T) in a triple-zeta basis, and MP2 in that and a quadruple-zeta one, in PySCF, 2 runs (7 atoms): 212 to 295 s each on 8 vCPUs (AMD EPYC).", "CCSD(T) in a triple-zeta basis, and MP2 in that and a quadruple-zeta one, in PySCF, 2 runs (4 atoms): 5 to 11 s each on 4 vCPUs (AMD EPYC)."]}